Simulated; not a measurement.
{"formula": "KGaGeO4", "space_group": "P31c", "property": "Bader charges", "method": {"name": "r²SCAN, with Bader's analysis of the density", "program": "our DFT code", "known_error": "In our tests on over 100 crystals, our DFT code's and VASP's mean charges of an element differed by 0.01 e in the median, and by about 0.3 e at most, in perchlorates, where our DFT code's match a calculation with all the electrons."}, "notes": ["Sites are numbered by element in the order of the structure's list, and are given only where an element's atoms differ by 0.05 e or more.", "A Bader charge is not an oxidation state: in a salt it's usually smaller, and in an alloy it also counts how the atoms share the space.", "Our own script averages the atoms' charges, and gives any maximum of the density on a bond between two like atoms of a non-metal or metalloid to those atoms.", "The remaining notes are on the crystal's structure and ground state.", "The gap in r²SCAN is typically 20 to 30% too narrow, by our tests."], "values": {"mean_charges_e": {"K": 0.88, "Ga": 1.98, "Ge": 2.5, "O": -1.34}, "charges_of_unlike_sites_e": {"O1": -1.39, "O2": -1.32}, "mean_basin_volumes_Å3": {"K": 20.2, "Ga": 8.9, "Ge": 7.9, "O": 17.5}}, "structure": {"cell": {"a": 5.271, "c": 9.188}, "sites": [["K", "2a", 0, 0, 0], ["Ga", "2b", "1/3", "2/3", 0.1914], ["Ge", "2b", "1/3", "2/3", 0.8048], ["O", "2b", "1/3", "2/3", 0.9934], ["O", "6c", 0.0111, 0.3571, 0.747]], "relaxed_in": "r²SCAN", "starting_structure": "a guess, made by putting other elements into another crystal's structure, and relaxing or resizing it with learned potentials"}, "ground_state": {"method": "r²SCAN", "program": "our DFT code", "energy_above_hull_meV_per_atom": 0, "magnetic_order": "none"}, "notes_on_the_results": {"notes": ["The basins leave out 3% of the cell, where the density is under 0.001 electrons per bohr³."]}, "run_times": {"this_property": ["Our DFT code, r²SCAN single point with Bader charges (14 atoms, 196 k-points): 29 s on 4 vCPUs (Intel Xeon)."]}}